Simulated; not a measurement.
{"formula": "Ca3NiIn3Si2", "space_group": "P-62m", "property": "Bader charges", "method": {"name": "r²SCAN, with Bader's analysis of the density", "program": "our DFT code", "known_error": "In our tests on over 100 crystals, our DFT code's and VASP's mean charges of an element differed by 0.01 e in the median, and by about 0.3 e at most, in perchlorates, where our DFT code's match a calculation with all the electrons."}, "notes": ["A Bader charge is not an oxidation state: in a salt it's usually smaller, and in an alloy it also counts how the atoms share the space.", "Our own script averages the atoms' charges, and gives any maximum of the density on a bond between two like atoms of a non-metal or metalloid to those atoms.", "Electrons between the atoms, as in an electride, count as an atom's unless the density has a maximum there."], "values": {"mean_charges_e": {"Ca": 1.35, "Ni": -0.83, "In": -0.14, "Si": -1.39}, "mean_basin_volumes_Å3": {"Ca": 14.0, "Ni": 20.2, "In": 25.1, "Si": 30.1}}, "structure": {"cell": {"a": 7.253, "c": 4.337}, "sites": [["Ca", "3f", 0.4132, 0, 0], ["Ni", "1a", 0, 0, 0], ["In", "3g", 0.7569, 0, 0.5], ["Si", "2d", "1/3", "2/3", 0.5]], "relaxed_in": "r²SCAN", "starting_structure": "a guess, made by putting other elements into a known structure and scaling its cell"}, "ground_state": {"method": "r²SCAN", "program": "our DFT code", "energy_above_hull_meV_per_atom": 135, "magnetic_order": "none"}, "run_times": {"this_property": ["Our DFT code, r²SCAN single point with Bader charges (9 atoms, 588 k-points): 31 s on 4 vCPUs (AMD EPYC)."]}}